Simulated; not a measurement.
{"formula": "RbS2", "space_group": "I-42d", "property": "orbital make-up of the electronic states", "method": {"name": "r²SCAN+rVV10, with Löwdin's projections of the states", "program": "our DFT code", "known_error": "In our tests on 61 crystals, our DFT code and VASP agreed within 0.05 eV on a centre and 1 point on a share nine times in ten, but another choice of orbitals often changes a share by 10 to 60% of itself, and typically moves a centre by 0.1 eV, or by 0.3 for an early metal's d and 0.7 for a metal's p."}, "notes": ["Our DFT code projects the states on free atoms' orbitals, made orthogonal by Löwdin's method, and our own script averages over energy, so counts and shares are approximate.", "A shell's centre is the mean energy of the middle 80% of its filled states, over all its element's atoms, and its marks are the means around their 10% and 90% points. Its count includes its share of the bonds, so a formally empty shell has one too.", "Energies are from the valence-band top, and states are counted down to −17 eV. A shell may have gaps between its marks, so its centre is a mean and needn't be a level. Weight in a distant band can pull a mark far out, and the centre too.", "The shares of the highest filled and the lowest empty state are means over any states that are degenerate with them. Those within 0.3 eV can differ, since a flatter band nearby can outweigh that state.", "The rest of the states lies in shells that aren't named, such as most elements' outer s, or in no orbital, as between the atoms. Most metals' empty p shells aren't projected on, so their neighbours' counts and shares take in part of that weight.", "These states are calculated without spin–orbit coupling, which would split Rb 4p.", "The remaining notes are on the crystal's structure and ground state.", "The gap in r²SCAN+rVV10 is typically 20 to 30% too narrow, by our tests."], "structure": {"cell": {"a": 10.79, "c": 12.822}, "sites": [["Rb", "8c", 0, 0, 0.167], ["Rb", "8d", 0.2988, 0.25, 0.125], ["S", "16e", 0.0631, 0.2425, 0.3009], ["S", "16e", 0.111, 0.6552, 0.639]], "relaxed_in": "r²SCAN+rVV10", "starting_structure": "a guess, made by putting other elements into another crystal's structure, and relaxing or resizing it with learned potentials"}, "values": {"filled_shells": {"Rb 4p": {"electrons_per_atom": 6.0, "centre_eV": -10.45, "lower_mark_eV": -10.7, "upper_mark_eV": -10.2}, "S 3p": {"electrons_per_atom": 4.5, "centre_eV": -2.72, "lower_mark_eV": -7.7, "upper_mark_eV": -0.2}}, "shares_within_0.3_eV_of_the_valence_band_top_percent": {"S 3p": 95, "the rest": 5}, "shares_within_0.3_eV_of_the_conduction_band_bottom_percent": {"S 3p": 76, "the rest": 24}, "shares_of_the_highest_filled_state_percent": {"S 3p": 95, "the rest": 5}, "shares_of_the_lowest_empty_state_percent": {"S 3p": 76, "the rest": 24}}, "ground_state": {"method": "r²SCAN+rVV10", "program": "our DFT code", "energy_above_hull_meV_per_atom": 24, "magnetic_order": "none"}, "notes_on_the_results": {"notes": ["The highest energy at which Rb 4p holds most of the states is −10.13 eV, and the next band begins 0.65 eV above that."]}, "run_times": {"this_property": ["Our DFT code, r²SCAN+rVV10 single point with density of states (24 atoms, 4×4×4 k-mesh, 8×8×8 k-mesh for the density of states): 3.0 min on 16 vCPUs (Intel Xeon)."]}}